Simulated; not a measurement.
{"property": "how strain changes a point defect's energies", "host": "diamond", "formula": "C", "defect": "Cd on a site of C", "symbol": "Cd_C", "method": "Plane-wave PAW DFT, in a supercell of 256 sites with one k-point away from Γ, Gaussian smearing of 0.01 eV and no symmetry, at 0 K and without vibrations, dispersion or spin–orbit coupling. Each charge starts from its own lowest site, structure and spin, which a search of many sites, rebonded shapes and random moves had found in r²SCAN and HSE06, without strain. HSE06 relaxed the atoms to 0.005 eV/Å without strain, and to 0.01 at each strain of the series. DD-r²SCAN and r²SCAN each moved the atoms again, without strain. Each method has its own lattice and elastic constants, and its cutoff's middle is 390 eV in HSE06, 450 eV in DD-r²SCAN and 450 eV in r²SCAN. DD-r²SCAN is a dielectric-dependent global hybrid on r²SCAN, whose 17.3% of exact exchange is the inverse of r²SCAN's optical permittivity. G₀W₀ gives only the slope of the host's gap, on r²SCAN's orbitals and lattice and among 6×6×6 k-points. Each relaxed cell was searched for lower electronic states, with an open shell's net spin held. A strained one starts from the unstrained structure and magnetic order, so another form may come lower under strain. Dipoles come from the stress less the perfect supercell's, averaged over the defect's own symmetry. Charged formation energies have Kumagai and Oba's correction, with r²SCAN's static permittivity and its slope in the strain. Their dipoles take the band edge's own slope, in place of the program's estimated offset.", "known_error": "Against measurements, and as a share of their mean size, HSE06 missed the volumes of 12 dopants in Si, Ge, GaAs and diamond by 20% on average, the pressure shifts of 16 levels in Si, Ge, GaAs and InP by 19%, and the traceless dipoles of 6 defects in Si and diamond by 26%, with every clear sign right. Most of those levels' shifts are largely the band's own. No other host was checked, and so no oxide or nitride.", "definitions": "Strain and stress are positive in tension. The conventional cell's a lies along x and its b in the plane of x and y, and tensors are listed as xx, yy, zz, yz, xz and xy. The elastic dipole is minus the formation energy's slope in the strain, with the atoms' chemical potentials fixed. The relaxation volume is that energy's slope in the pressure, where 1 Å³ is 6.24 meV/GPa. It's the crystal's change of volume at a fixed number of sites. An atom's listed neighbours are only its nearest, and may leave out bonds that are over about a tenth longer. A charged defect's values depend on where its electrons go, and have the Fermi level tied to the valence band's top unless they name the conduction band. Where a strain splits either edge, dipoles and slopes take its mean, while the series takes the highest valence state and the lowest conduction one. Under biaxial strain the crystal is a film on the named plane with a free face, and under uniaxial stress a bar along the named direction with free sides, both by linear elasticity. Planes or directions that are alike in HSE06 are listed apart where another method tells them apart. They may be alike only by chance. Otherwise that method's state has less symmetry, or a slight distortion was averaged away in HSE06, and then which of them is singled out is arbitrary. Slopes are for the printed orientation under each equivalent plane or direction. The series takes at each sign the one that lowers the energy most, as if the defect could turn. Each charge is oriented and turned by itself, so the difference of two charges' printed slopes needn't be a level's.", "notes": ["By the search it can also take the charge -2, at which it wasn't strained.", "In r²SCAN the dipole of the charge 0 has other axes than in HSE06, so that state has turned or taken another distortion.", "At a biaxial strain of +1% in HSE06, the charge 0 may have changed its form, as its energy is 28 meV lower than the stresses account for.", "At a uniaxial strain of +1% in HSE06, the charge 0 may have changed its form, as its energy is 26 meV lower than the stresses account for.", "At a biaxial strain of +1% in HSE06, the charge -1 may have changed its form, as its energy is 16 meV lower than the stresses account for."], "host_crystal": {"space_group": "Fd-3m", "a_b_c_Å": {"HSE06": [3.545, 3.545, 3.545], "DD-r²SCAN": [3.546, 3.546, 3.546], "r²SCAN": [3.56, 3.56, 3.56]}, "volume_per_atom_Å3": {"HSE06": 5.57, "DD-r²SCAN": 5.57, "r²SCAN": 5.64}, "bulk_modulus_GPa": {"HSE06": 471, "DD-r²SCAN": 471, "r²SCAN": 451}, "elastic_constants_in_HSE06_GPa": {"C11": 1138, "C12": 137, "C44": 609}, "band_gap_eV": {"HSE06": 5.33, "DD-r²SCAN": 5.62, "r²SCAN": 4.36}, "gap_under_pressure_meV_per_GPa": {"HSE06": 5.3, "DD-r²SCAN": 5.4, "r²SCAN": 5.1, "G₀W₀": 6.2}, "dipole_to_add_per_unit_charge_for_the_conduction_band_in_HSE06_eV": [2.5, 2.5, 2.5, 0.0, 0.0, 0.0]}, "states": [{"charge": 1, "net_spin_μB": 3, "structure_in_HSE06": {"point_group_within_0.04_Å": "-43m", "in_words": "One Cd has 4 C at 1.92 Å, and lies on a site of C, which in the perfect crystal has 4 neighbours at a mean 1.53 Å. The host's other largest moves are C by 0.39 Å, C by 0.39 Å, C by 0.39 Å and C by 0.38 Å. The largest moments, in μB, are 0.44 on Cd, 0.32 on C, 0.32 on C and 0.32 on C.", "nearest_atoms_Å": ["Cd 0.00 0.00 0.00", "C -1.11 1.11 1.11", "C 1.11 1.11 -1.11", "C -1.11 -1.11 -1.11", "C 1.11 -1.11 1.11"]}, "Bader_charges_and_volumes_in_HSE06": "Cd +0.91 e and 10.5 Å³", "elastic_dipole_eV": {"HSE06": [43.0, 43.0, 43.0, 0.0, 0.0, 0.0], "DD-r²SCAN": [43.5, 43.5, 43.5, 0.0, 0.0, 0.0], "r²SCAN": [42.5, 42.5, 42.5, 0.0, 0.0, 0.0]}, "relaxation_volume_Å3": {"HSE06": 14.6, "DD-r²SCAN": 14.8, "r²SCAN": 15.1}, "relaxation_volume_with_the_Fermi_level_at_the_conduction_band_Å3": {"HSE06": 15.5, "DD-r²SCAN": 15.7, "r²SCAN": 15.9}, "slopes_of_the_formation_energy": {"meV_per_%_of_biaxial_strain": {"(0 0 1), (0 1 0), (1 0 0)": {"HSE06": -756, "DD-r²SCAN": -773, "r²SCAN": -758}}, "meV_per_%_of_strain_under_uniaxial_stress": {"[1 1 0], [1 -1 0], [1 0 -1], [0 1 1], [1 0 1], [0 1 -1]": {"HSE06": -374, "DD-r²SCAN": -383, "r²SCAN": -374}}}}, {"charge": 0, "net_spin_μB": 2, "structure_in_HSE06": {"point_group_within_0.04_Å": "3m", "in_words": "One Cd has 4 C at 1.88 to 1.92 Å, and lies on a site of C, which in the perfect crystal has 4 neighbours at a mean 1.53 Å. The host's other largest moves are C by 0.39 Å, C by 0.37 Å, C by 0.37 Å and C by 0.37 Å. The largest moments, in μB, are 0.31 on Cd, 0.29 on C, 0.29 on C and 0.28 on C.", "nearest_atoms_Å": ["Cd 0.00 0.00 0.00", "C -1.09 1.08 1.09", "C 1.13 1.05 -1.13", "C -1.05 -1.13 -1.13", "C 1.13 -1.13 1.05"]}, "Bader_charges_and_volumes_in_HSE06": "Cd +0.85 e and 10.5 Å³", "elastic_dipole_eV": {"HSE06": [43.8, 43.8, 43.8, 4.4, -4.4, -4.4], "DD-r²SCAN": [44.4, 44.4, 44.4, 4.5, -4.5, -4.5], "r²SCAN": [45.4, 39.0, 45.4, 0.0, -6.6, 0.0]}, "relaxation_volume_Å3": {"HSE06": 14.9, "DD-r²SCAN": 15.1, "r²SCAN": 15.4}, "slopes_of_the_formation_energy": {"meV_per_%_of_biaxial_strain": {"(0 0 1), (0 1 0), (1 0 0)": {"HSE06": -770, "DD-r²SCAN": -789, "r²SCAN": -772}}, "meV_per_%_of_strain_under_uniaxial_stress": {"[1 1 0], [1 0 1], [0 1 -1]": {"HSE06": -337, "DD-r²SCAN": -346, "r²SCAN": -359}, "[1 -1 0], [0 1 1]": {"HSE06": -426, "DD-r²SCAN": -436, "r²SCAN": -368}, "[1 0 -1]": {"HSE06": -426, "DD-r²SCAN": -436, "r²SCAN": -474}}}}, {"charge": -1, "net_spin_μB": 1, "structure_in_HSE06": {"point_group_within_0.04_Å": "3m", "in_words": "One Cd has 4 C at 1.90 to 1.93 Å, and lies on a site of C, which in the perfect crystal has 4 neighbours at a mean 1.53 Å. The host's other largest moves are C by 0.38 Å, C by 0.38 Å, C by 0.38 Å and C by 0.36 Å. The largest moments, in μB, are 0.32 on C and 0.16 on Cd.", "nearest_atoms_Å": ["Cd 0.00 0.00 0.00", "C 1.07 1.07 -1.15", "C 1.07 -1.15 1.07", "C -1.15 1.07 1.07", "C -1.11 -1.12 -1.11"]}, "Bader_charges_and_volumes_in_HSE06": "Cd +0.80 e and 10.6 Å³", "elastic_dipole_eV": {"HSE06": [45.0, 45.0, 45.0, -4.3, -4.3, -4.3], "DD-r²SCAN": [45.7, 45.7, 45.7, -4.3, -4.3, -4.3], "r²SCAN": [44.5, 44.5, 44.5, -4.2, -4.2, -4.2]}, "relaxation_volume_Å3": {"HSE06": 15.3, "DD-r²SCAN": 15.5, "r²SCAN": 15.8}, "relaxation_volume_with_the_Fermi_level_at_the_conduction_band_Å3": {"HSE06": 14.5, "DD-r²SCAN": 14.7, "r²SCAN": 15.0}, "slopes_of_the_formation_energy": {"meV_per_%_of_biaxial_strain": {"(0 0 1), (0 1 0), (1 0 0)": {"HSE06": -792, "DD-r²SCAN": -813, "r²SCAN": -794}}, "meV_per_%_of_strain_under_uniaxial_stress": {"[1 1 0], [0 1 1], [1 0 1]": {"HSE06": -349, "DD-r²SCAN": -359, "r²SCAN": -350}, "[1 -1 0], [1 0 -1], [0 1 -1]": {"HSE06": -436, "DD-r²SCAN": -446, "r²SCAN": -434}}}}], "levels": [{"transition": "(+1/0)", "above_the_valence_band_eV": {"HSE06": 1.6, "DD-r²SCAN": 1.8, "r²SCAN": 1.19}, "growth_of_its_distance_from_the_valence_band_meV_per_GPa": {"HSE06": 2, "DD-r²SCAN": 2, "r²SCAN": 2}, "growth_of_its_distance_from_the_conduction_band_meV_per_GPa": {"HSE06": 4, "DD-r²SCAN": 4, "r²SCAN": 3}}, {"transition": "(0/-1)", "above_the_valence_band_eV": {"HSE06": 2.55, "DD-r²SCAN": 2.72, "r²SCAN": 2.14}, "growth_of_its_distance_from_the_valence_band_meV_per_GPa": {"HSE06": 3, "DD-r²SCAN": 3, "r²SCAN": 3}, "growth_of_its_distance_from_the_conduction_band_meV_per_GPa": {"HSE06": 3, "DD-r²SCAN": 3, "r²SCAN": 2}}], "agreement_of_the_methods": "Each of the defect's volumes and slopes has 3 methods. Of the 14 that aren't close to zero, they agree on every sign, and their range is a median 3% of the largest size. They agree on the order of the charges' volumes.", "series_in_HSE06": {"hydrostatic_pressure": {"volume_change_%": [-1.5, 0.0, 1.5], "pressure_GPa": [7.27, 0.0, -6.85], "band_gap_eV": [5.365, 5.327, 5.29], "charge_+1": {"change_in_formation_energy_meV": [652, 0, -636], "the_same_at_the_conduction_band_meV": [690, 0, -673], "mean_distance_from_Cd_to_its_4_nearest_C_Å": [1.911, 1.919, 1.927]}, "charge_0": {"change_in_formation_energy_meV": [665, 0, -649], "mean_distance_from_Cd_to_its_4_nearest_C_Å": [1.901, 1.909, 1.917]}, "charge_-1": {"change_in_formation_energy_meV": [684, 0, -668], "mean_distance_from_Cd_to_its_4_nearest_C_Å": [1.897, 1.904, 1.912]}, "(+1/0)_above_the_valence_band_eV": [1.613, 1.6, 1.587], "(0/-1)_above_the_valence_band_eV": [2.565, 2.546, 2.527]}, "biaxial_strain_on_(0 0 1)_unless_another_is_named": {"strain_%": [-2.0, -1.0, 0.0, 1.0, 2.0], "stress_GPa": [-26.75, -12.89, 0.0, 11.97, 23.08], "volume_change_per_unit_strain": 1.76, "band_gap_eV": [5.068, 5.2, 5.327, 4.951, 4.59], "rise_of_the_valence_top_beyond_its_mean_slope_meV": [146, 69, 0, 130, 254], "what_spin–orbit_coupling_would_add_to_that_rise_meV": [0, 0, 0, -5, -5], "charge_+1": {"change_in_formation_energy_meV": [1663, 827, 0, -624, -1249], "the_same_at_the_conduction_band_meV": [1404, 700, 0, -1000, -1986], "mean_distance_from_Cd_to_its_4_nearest_C_Å": [1.9, 1.909, 1.919, 1.929, 1.939]}, "charge_0": {"change_in_formation_energy_meV": [1369, 704, 0, -820, -1630], "mean_distance_from_Cd_to_its_4_nearest_C_Å": [1.887, 1.897, 1.909, 1.918, 1.927]}, "charge_-1": {"change_in_formation_energy_meV": [1365, 690, 0, -982, -1977], "mean_distance_from_Cd_to_its_4_nearest_C_Å": [1.885, 1.894, 1.904, 1.91, 1.919]}, "(+1/0)_above_the_valence_band_eV": [1.306, 1.477, 1.6, 1.404, 1.22], "(0/-1)_above_the_valence_band_eV": [2.542, 2.532, 2.546, 2.385, 2.199]}, "uniaxial_stress_along_[1 1 0]_unless_another_is_named": {"strain_%": [-1.0, 0.0, 1.0], "stress_GPa": [-12.67, 0.0, 11.93], "volume_change_per_unit_strain": 0.87, "band_gap_eV": [5.246, 5.327, 5.129], "rise_of_the_valence_top_beyond_its_mean_slope_meV": [52, 0, 63], "what_spin–orbit_coupling_would_add_to_that_rise_meV": [-4, 0, -4], "charge_+1": {"change_in_formation_energy_meV": [424, 0, -314], "the_same_at_the_conduction_band_meV": [343, 0, -512], "mean_distance_from_Cd_to_its_4_nearest_C_Å": [1.914, 1.919, 1.924]}, "charge_0": {"direction": ["[1 1 0]", null, "[1 -1 0]"], "change_in_formation_energy_meV": [333, 0, -477], "mean_distance_from_Cd_to_its_4_nearest_C_Å": [1.904, 1.909, 1.913]}, "charge_-1": {"direction": ["[1 1 0]", null, "[1 -1 0]"], "change_in_formation_energy_meV": [262, 0, -499], "mean_distance_from_Cd_to_its_4_nearest_C_Å": [1.899, 1.904, 1.909]}, "(+1/0)_above_the_valence_band_eV": [1.51, 1.6, 1.437], "(0/-1)_above_the_valence_band_eV": [2.475, 2.546, 2.524]}}, "run_times": ["HSE06 relaxation and search for lower states of the perfect supercell, in the DFT code (256 atoms): 571 s on 8 vCPUs (AMD EPYC).", "HSE06 relaxation and search for lower states, in the DFT code, 5 runs (256 atoms): 29 to 61 s each on one H100.", "HSE06 relaxations and searches for lower states under strain of the perfect supercell, in the DFT code, 2 runs (256 atoms): 35 to 40 s each on one H200.", "HSE06 relaxations and searches for lower states under strain of the perfect supercell, in the DFT code, 2 runs (256 atoms): 37 to 60 s each on one H100.", "HSE06 relaxations and searches for lower states under strain, in the DFT code, 3 runs (256 atoms): 122 to 239 s each on one H100.", "DD-r²SCAN relaxation and search for lower states of the perfect supercell, in the DFT code (256 atoms): 37 s on one H200.", "DD-r²SCAN relaxation and search for lower states, in the DFT code, 3 runs (256 atoms): 33 to 70 s each on one H100.", "r²SCAN relaxation and search for lower states of the perfect supercell, in the DFT code (256 atoms): 114 s on 8 vCPUs (AMD EPYC).", "r²SCAN relaxation and search for lower states, in the DFT code, 3 runs (256 atoms): 220 to 438 s each on 8 vCPUs (Intel Xeon)."]}